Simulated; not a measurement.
{"property": "cleavage with guests", "host": "NiAl", "host_structure": "B2", "plane": "(1 1 0)", "guest": "Fe on Ni sites", "coverage": "2.16 per nm², which is 1 in 4 of the plane's own cells", "series": ["The cleavage of B2 NiAl on (1 1 0), with guests on Ni sites, 1 in 4 cells", "The cleavage of B2 NiAl on (1 1 0), with Fe on Ni sites"], "definition": "The guests lie in an ordered sheet at the cut. The work of separation is the energy to part the crystal at a cut, per unit area, and so is the sum of the two new faces' energies. The rigid one moves the two sides apart with no atom relaxed, and the traction is its slope with the opening. The relaxed work's change for each guest is the guest's energy on the new face less that in the crystal, which is the segregation energy in Rice and Wang's theory of embrittlement. A negative one weakens the crystal. The number of guests is fixed, as in a fast fracture, and every cell is neutral. The relaxed work takes them from their lowest form in the crystal to their lowest on a face, and the rigid one parts the crystal as it has relaxed around them. The rigid values are those of one cut. The cut one layer further along, or one that leaves the guests on the other half, can be weaker. Other defects of the same atoms in the crystal, such as an interstitial guest beside a vacancy, weren't searched, and may be lower. The z axis is the plane's normal, so a slab's upper face is (1 1 0).", "method": "r²SCAN in VASP 6.6.1 (a patched build), on 56 sites that are 14.2 Å thick, in a cell of 7.01 × 7.01 Å at 71°, with about 12.5 Å of vacuum once they're apart. The learned potential PET-MAD ranked the plane's cuts, of which r²SCAN's lowest was taken, and searched the clean faces for a reconstruction in this cell. It then relaxed the guest from the faces' outermost Ni sites, and from each sort of Ni site in the crystal, in 22 relaxations. r²SCAN relaxed the lowest forms, and every value and structure here is DFT's. In the crystal the plane's lattice and the cell's lean were held, and its height relaxed on the coarser mesh, so the traction at no opening isn't quite zero. The guest started from 9 and 3 μB, which VASP spreads over all its valence electrons, so that its d shell gets under half. In the guest's relaxations, the host's own atoms were given moments only on a face whose clean form has some. Proposed forms in which a layer peels off were left out, since in a metastable crystal they begin another phase. So were clean faces on which the search's heat or hard shakes had put an atom on another element's site, or sunk one metal below another, which takes diffusion. The slab's middle, with 8 of its atoms, was held as in the crystal. The rest was relaxed on 15 k-points, and the energy is on 36 k-points, with Methfessel–Paxton smearing of 0.2 eV and, where its faces differ, a dipole correction. A relaxation had that only if the slab has a gap and its two vacuum levels differ by over 1 eV. The closed cell has the same points in the plane, and its cut was opened by lengthening its third vector, with fewer points along that as it opens, which can move the curve's tail by up to 3% of the work. All values are from plane waves to 600 eV and the PAW datasets Ni_sv_GW, Al and Fe_sv_GW. Stresses were corrected for the basis's Pulay stress. Moments, parallel on each face, were tried on any d elements among the atoms that lose bonds. A magnetic state is given if it's over 4 meV lower, so where moments are just setting in, a traction can be too high by a few per cent of the peak. PBEsol, RPBE and r²SCAN+rVV10 repeated the key energies, and the traction at r²SCAN's peak, as single points on its structures, strained to their own lattices, but for r²SCAN+rVV10, which is on r²SCAN's. The other functionals had the starting moments of r²SCAN's magnetic states, and tried no others. Bader's charges are from critic2. Neighbours are listed out to 3.02 Å, or to 1.22 times the nearest one's distance if that is more, and gaps are those on the k-mesh. There is no spin–orbit coupling, zero-point motion or temperature.", "known_errors": "Values of this sort haven't been checked against measurements. In a few tests, a finer k-mesh, a thicker slab or single points in a second code, our DFT code, moved a guest's change in the relaxed work by about 0.01 eV, or under 1% of its cell's work. A harder search of 9 random cases moved none by over 0.01 eV. Those forms are included, but a face, or a guest on a site, may have a lower one too. The changes in the rigid work and the traction depend far more on the guest's form, and on how it lies to the cut: with N in AlN, two equally low forms give the first as 0.0 and −1.0 eV. ", "doubts": ["Some of these results are doubtful; see the notes after them."], "change_in_the_relaxed_work_eV_per_guest": {"r2SCAN": 0.18, "PBEsol": 0.35, "RPBE": 0.22, "r2SCAN+rVV10": 0.19}, "agreement_on_that_change": "The methods agree on the sign. They span 0.17 eV, or 72% of their mean size.", "change_in_the_relaxed_work_percent": {"r2SCAN": 1.7, "PBEsol": 3.3, "RPBE": 2.6, "r2SCAN+rVV10": 1.6}, "change_in_the_rigid_work_eV_per_guest": {"r2SCAN": 0.1, "PBEsol": 0.26, "RPBE": 0.17, "r2SCAN+rVV10": 0.1}, "change_in_the_peak_traction_percent": {"r2SCAN": 1.9, "PBEsol": 2.4, "RPBE": 2.4, "r2SCAN+rVV10": 2.0}, "agreement_on_the_traction's_change": "The methods agree on the sign. They span 0.5 percentage points, or 23% of their mean size.", "relaxed_work_of_separation_J_per_m2": {"with_guests": {"r2SCAN": 3.62, "PBEsol": 3.74, "RPBE": 2.95, "r2SCAN+rVV10": 4.1}, "clean": {"r2SCAN": 3.55, "PBEsol": 3.62, "RPBE": 2.88, "r2SCAN+rVV10": 4.03}}, "peak_traction_GPa": {"with_guests": {"r2SCAN": 28.5, "PBEsol": 27.7, "RPBE": 23.4, "r2SCAN+rVV10": 29.6}, "clean": {"r2SCAN": 28.0, "PBEsol": 27.0, "RPBE": 22.9, "r2SCAN+rVV10": 29.0}}, "cut": {"bonds_broken_in_the_cell": "16 Ni–Al of 2.48 Å, 8 Ni–Ni of 2.86 Å, 8 Al–Al of 2.86 Å", "outermost_atoms": "4 Ni + 4 Al on both faces", "gap_between_its_atomic_planes_ang": 2.02}, "perfect_crystal_r2SCAN": {"space_group": "Pm-3m (221)", "conventional_cell_to_which_the_indices_refer": {"a_ang": 2.86}, "atoms": [{"element": "Ni", "neighbours_ang": "8 Al at 2.477, 6 Ni at 2.860", "bader_charge_e": -1.86}, {"element": "Al", "neighbours_ang": "8 Ni at 2.477, 6 Al at 2.860", "bader_charge_e": 1.86}]}, "guest_in_the_crystal_r2SCAN": {"distance_from_the_cut's_middle_ang": 1.01, "neighbours_ang": "8 Al at 2.468, 4 Ni at 2.872, 2 Ni at 2.884", "bader_charge_e": -2.07, "moment_muB": 1.49, "expansion_along_the_normal_ang": 0.01, "starts_on_the_coarser_mesh": [{"start": "one of the search's, from 9 μB on the guest", "ended": "as the one given"}, {"start": "one of the search's, from 3 μB on the guest", "energy_eV": 0.0}], "structure": {"cell_ang": [[5.721, -4.045, 0.0], [5.721, 4.045, 0.0], [0.0, -2.023, 14.165]], "atoms_ang": ["Ni 0.000 2.027 1.024", "Al -1.426 0.001 1.004", "Ni 0.000 4.048 3.015", "Al -1.430 2.026 3.040", "Ni 0.000 6.067 5.055", "Al -1.429 4.044 5.054", "Ni 0.000 8.091 7.086", "Al -1.431 6.068 7.079", "Ni 0.000 10.111 9.127", "Al -1.432 8.094 9.103", "Ni 0.000 12.131 11.117", "Al -1.432 10.112 11.130", "Al -1.427 12.147 13.154", "Ni 2.860 2.025 1.021", "Al 1.426 0.001 1.004", "Ni 2.873 4.045 3.031", "Al 1.430 2.026 3.040", "Ni 2.861 6.066 5.059", "Al 1.429 4.044 5.054", "Ni 2.861 8.092 7.083", "Al 1.431 6.068 7.079", "Ni 2.873 10.113 9.111", "Al 1.432 8.094 9.103", "Ni 2.860 12.134 11.120", "Al 1.432 10.112 11.130", "Ni 2.884 14.158 13.153", "Al 1.427 12.147 13.154", "Ni 5.721 2.020 1.023", "Al 4.289 0.001 1.012", "Ni 5.721 4.043 3.045", "Al 4.289 2.020 3.038", "Ni 5.721 6.066 5.062", "Al 4.290 4.045 5.063", "Ni 5.721 8.093 7.080", "Al 4.291 6.070 7.087", "Ni 5.721 10.115 9.097", "Al 4.291 8.088 9.101", "Ni 5.721 12.138 11.118", "Al 4.295 10.112 11.138", "Ni 5.721 14.158 13.153", "Al 4.294 12.125 13.153", "Ni 8.582 2.025 1.021", "Al 7.153 0.001 1.012", "Ni 8.569 4.045 3.031", "Al 7.153 2.020 3.038", "Ni 8.581 6.066 5.059", "Al 7.152 4.045 5.063", "Ni 8.581 8.092 7.083", "Al 7.150 6.070 7.087", "Ni 8.569 10.113 9.111", "Al 7.151 8.088 9.101", "Ni 8.582 12.134 11.120", "Al 7.147 10.112 11.138", "Ni 8.558 14.158 13.153", "Al 7.147 12.125 13.153", "Fe 0.000 14.158 13.153"]}}, "guest_on_a_face_r2SCAN": {"face": "upper", "height_over_the_host's_outermost_atom_ang": -0.07, "neighbours_ang": "2 Al at 2.486, 4 Al at 2.500, 4 Ni at 2.882", "bader_charge_e": -1.3, "moment_muB": 2.41, "work_function_eV": {"upper_face": 4.84, "lower_face": 4.86}, "moment_muB_per_cell": 2.05, "starts_on_the_coarser_mesh": [{"start": "one of the search's, from 9 μB on the guest", "ended": "as the one given"}, {"start": "one of the search's, from 3 μB on the guest", "energy_eV": 0.0}], "structure": {"cell_ang": [[5.721, -4.045, 0.0], [5.721, 4.045, 0.0], [0.0, 0.0, 24.6]], "atoms_ang": ["Ni 0.000 2.024 6.353", "Al -1.431 0.002 6.168", "Ni 0.000 4.046 8.292", "Al -1.431 2.024 8.255", "Ni 0.000 6.069 10.271", "Al -1.430 4.047 10.299", "Ni 0.000 8.092 12.318", "Al -1.430 6.069 12.318", "Ni 0.000 10.114 14.375", "Al -1.431 8.093 14.339", "Ni 0.000 12.152 16.347", "Al -1.426 10.114 16.380", "Al -1.445 12.120 18.482", "Ni 2.863 2.024 6.351", "Al 1.431 0.002 6.168", "Ni 2.860 4.046 8.293", "Al 1.431 2.024 8.255", "Ni 2.861 6.069 10.271", "Al 1.430 4.047 10.299", "Ni 2.860 8.092 12.318", "Al 1.430 6.069 12.318", "Ni 2.866 10.114 14.367", "Al 1.431 8.093 14.339", "Ni 2.860 12.137 16.346", "Al 1.426 10.114 16.380", "Ni 2.884 14.159 18.294", "Al 1.445 12.120 18.482", "Ni 5.721 2.024 6.352", "Al 4.290 0.000 6.168", "Ni 5.721 4.046 8.292", "Al 4.290 2.024 8.256", "Ni 5.721 6.069 10.270", "Al 4.290 4.046 10.299", "Ni 5.721 8.092 12.318", "Al 4.291 6.069 12.318", "Ni 5.721 10.114 14.359", "Al 4.290 8.090 14.339", "Ni 5.721 12.122 16.347", "Al 4.281 10.114 16.385", "Ni 5.721 14.159 18.295", "Al 4.276 12.153 18.482", "Ni 8.578 2.024 6.351", "Al 7.152 0.000 6.168", "Ni 8.581 4.046 8.293", "Al 7.151 2.024 8.256", "Ni 8.581 6.069 10.271", "Al 7.151 4.046 10.299", "Ni 8.581 8.092 12.318", "Al 7.151 6.069 12.318", "Ni 8.575 10.114 14.367", "Al 7.151 8.090 14.339", "Ni 8.581 12.137 16.346", "Al 7.161 10.114 16.385", "Ni 8.558 14.159 18.294", "Al 7.165 12.153 18.482", "Fe 0.000 14.159 18.411"]}}, "clean_slab_r2SCAN": {"work_function_eV": 4.87, "largest_move_from_the_crystal's_sites_ang": 0.11}, "rigid_opening_with_guests_r2SCAN": {"columns": ["opening_ang", "energy_J_per_m2", "traction_GPa", "largest_moment_muB"], "rows": ["0 | 0.0 | -0.09 | 1.49", "0.25 | 0.322 | 22.2 | 1.7", "0.45 | 0.836 | 28.1 | 1.83", "0.53 | 1.062 | 28.5 | 1.88", "0.65 | 1.4 | 27.8 | 1.94", "0.9 | 2.052 | 23.8 | 2.03", "1.4 | 2.966 | 13.6 | 2.11", "2.2 | 3.533 | 3.66 | 2.25", "apart | 3.779 | – | 2.27"]}, "rigid_opening_clean_r2SCAN": {"columns": ["opening_ang", "energy_J_per_m2", "traction_GPa"], "rows": ["0 | 0.0 | 0.17", "0.25 | 0.322 | 21.9", "0.45 | 0.831 | 27.7", "0.52 | 1.025 | 28.0", "0.65 | 1.386 | 27.3", "0.9 | 2.027 | 23.4", "1.4 | 2.935 | 13.7", "2.2 | 3.5 | 3.41", "apart | 3.744 | –"]}, "notes_on_the_results": {"doubts": ["From either of two starts, a single point for PBEsol's value kept under half the moments of the state that it repeats, so it may be another magnetic state's."]}, "run_times": ["r²SCAN relaxation of the crystal, in VASP (2 atoms): 230 s on 16 vCPUs (AMD EPYC).", "a search of cuts and their faces on the learned potential PET-MAD (14 atoms): 77 s on 16 vCPUs (AMD EPYC).", "r²SCAN relaxation of a slab, in VASP (14 atoms): 1,736 s on 16 vCPUs (AMD EPYC).", "r²SCAN trial of moments, in VASP (14 atoms): 523 s on 16 vCPUs (AMD EPYC).", "r²SCAN relaxation of a slab, from a shake, in VASP (14 atoms): 1,610 s on 16 vCPUs (AMD EPYC).", "a search of faces in a wider cell on the learned potential PET-MAD (56 atoms): 253 s on 16 vCPUs (Intel Xeon).", "r²SCAN relaxation of a slab, in VASP, 4 runs (56 atoms): 1,291 to 12,996 s each on 32 vCPUs (AMD EPYC).", "r²SCAN trial of moments, in VASP (56 atoms): 5,514 s on 32 vCPUs (Intel Xeon).", "r²SCAN relaxation of a slab, from a shake, in VASP (56 atoms): 6,139 s on 32 vCPUs (AMD EPYC).", "a search of a guest's sites on the learned potential PET-MAD (56 atoms): 88 s on 16 vCPUs (Intel Xeon).", "r²SCAN single point of the closed cell, in VASP, 3 runs (56 atoms): 1,421 to 10,363 s each on 32 vCPUs (AMD EPYC).", "r²SCAN single point of a slab, in VASP, 4 runs (56 atoms): 3,327 to 24,823 s each on 32 vCPUs (AMD EPYC).", "r²SCAN single point of a partly opened cut, in VASP, 14 runs (56 atoms): 2,170 to 10,158 s each on 32 vCPUs (AMD EPYC, Intel Xeon).", "PBEsol relaxation of the crystal, in VASP (2 atoms): 21 s on 16 vCPUs (AMD EPYC).", "PBEsol single point of the closed cell, in VASP, 3 runs (56 atoms): 3,093 to 8,037 s each on 32 vCPUs (AMD EPYC, Intel Xeon).", "PBEsol single point of a slab, in VASP, 5 runs (56 atoms): 1,531 to 9,224 s each on 32 vCPUs (AMD EPYC, Intel Xeon).", "PBEsol single point of a partly opened cut, in VASP, 3 runs (56 atoms): 1,914 to 8,065 s each on 32 vCPUs (AMD EPYC, Intel Xeon).", "RPBE relaxation of the crystal, in VASP (2 atoms): 35 s on 16 vCPUs (AMD EPYC).", "RPBE single point of the closed cell, in VASP, 2 runs (56 atoms): 1,835 to 5,558 s each on 32 vCPUs (AMD EPYC).", "RPBE single point of a slab, in VASP, 4 runs (56 atoms): 2,106 to 8,165 s each on 32 vCPUs (AMD EPYC).", "RPBE single point of a partly opened cut, in VASP, 2 runs (56 atoms): 2,249 to 11,437 s each on 32 vCPUs (AMD EPYC, Intel Xeon).", "r²SCAN+rVV10 single point of the closed cell, in VASP, 2 runs (56 atoms): 1,613 to 10,063 s each on 32 vCPUs (AMD EPYC, Intel Xeon).", "r²SCAN+rVV10 single point of a slab, in VASP, 4 runs (56 atoms): 2,456 to 12,451 s each on 32 vCPUs (AMD EPYC, Intel Xeon).", "r²SCAN+rVV10 single point of a partly opened cut, in VASP, 2 runs (56 atoms): 2,231 to 5,099 s each on 32 vCPUs (AMD EPYC, Intel Xeon).", "r²SCAN relaxation of the crystal with its guest, in VASP, 2 runs (56 atoms): 5,863 to 7,450 s each on 32 vCPUs (AMD EPYC)."]}